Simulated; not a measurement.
{"property": "local vibrational modes of a defect", "host": "4H-SiC", "formula": "SiC", "defect": "Cl on a site of C paired with Mg on a site of Si", "symbol": "Cl_C–Mg_Si", "charge": "0", "space_group_of_the_host": "P6_3mc", "series": ["Local modes of Mg on a site of Si paired with another defect, in 4H-SiC", "Local modes of Cl_C–Mg_Si in 4H-SiC, by charge", "Local modes of Cl_C–Mg_Si(0) across hosts"], "method": "Every value is calculated by DFT, and not measured, in the plane-wave PAW program VASP 6.6.1, and is in the meta-GGA r²SCAN unless it's under another method's name. The cell has 96 sites, on the lattice of r²SCAN in our DFT code, with one mean-value k-point, a cutoff of 500 eV and the PAW files C_GW_new, Cl_GW, Mg and Si. Each run began with a rough one in PBEsol. The form and spin that it starts from were the lowest at this charge in HSE06, in a search of many sites, shapes and spins in our DFT code, on an earlier build, in which this charge is stable for some Fermi levels. That leaves out states whose carrier spreads into the host's bands. Such a search misses a lower form in about 4% of cases. r²SCAN relaxed that start, and moved the light atom (Mg#1) by ±0.02 Å along three axes. The other force constants began as the perfect supercell's in r²SCAN, with guessed springs for new bonds. Those that a local mode needs were then calculated, by further moves along it, until at least 95% of it lay along calculated moves. That analysis is by our own code. To compare methods, the screened hybrid HSE06 and the GGAs PBEsol and RPBE were each set to relax the defect in that cell, and to move it there along the highest of those modes, up to three (only the highest of a degenerate set), allowing for a small change in their shape. All keep that one lattice. Each method's own would change its values. There is no dispersion term, spin–orbit coupling, temperature or zero-point expansion of the lattice.", "lab_check": "For modes of heavier atoms, r²SCAN passed a check against 45 measured lines in semiconductors, with none in an oxide. It found no mode for one. Its harmonic values of the rest were 2.0% off on average and 9% at worst, and its changes between defects in one host were 8% off, with the right sign in 269 of the 270 that were over 3%. HSE06 was about 2% off, and PBEsol and RPBE 3 to 4% too low. Over both H and heavier atoms, 45 isotope shifts were 4.6% off. Most of the measured lines were read in abstracts, reviews and tables, and no mode in a gap of the host's bands was among them.", "known_error": "In 95 defects in oxides, nitrides and other crystals with wide gaps, a cell of about twice this size changed local modes by 0.5% on average and 2.6% at most, but for one that relaxed otherwise. A 2×2×2 k-mesh changed those of about 120 defects by 0.2% on average and 3% at most. Harder PAW files at 950 eV changed 115 defects' modes by 0.5% on average and 7% at most. Moving every atom changed three defects' by at most 0.2%. A mode near a band's edge can count as local in one cell and not in another, and one can be missed if it's weakly localised, above all in a gap, or if it lies mostly on a displaced neighbour. Under 1,000 cm⁻¹ HSE06's values, which come from its forces, are now and then rough. ", "definitions": "A local mode here lies outside the perfect crystal's phonon bands (over 1% above their top, or in a gap and 2.5% clear of them), and has at least 30% of its kinetic energy on the light atoms and their neighbours. The defect's other atoms may have modes of their own, which are given apart, and only where they were calculated and lie over 2% above the bands. The point group is that of the atoms within about 3 Å of the defect, to 0.05 Å. Modes that it makes degenerate are given as one, at their mean, since the cell's shape and its k-points can split them, and can lower the point group too. Wavenumbers are harmonic unless they're called anharmonic, and are for each element's commonest isotope. Whether a mode shows in infrared absorption or Raman scattering isn't calculated. A light atom's force constants and own wavenumbers are with every other atom held, along its three principal axes, and aren't lines of a spectrum. Its quartiles are those of the wavenumbers among which its kinetic energy along that axis is shared once all atoms move. Inside the host's bands these are rough, since they rest mostly on the perfect crystal's force constants, and are no sharp lines. A small v is a vacancy.", "notes": ["PBEsol has no values, as by our test it relaxed to another structure, or put the unpaired electrons elsewhere."], "structure_in_r²SCAN": {"shape": "One Cl lies on a 4-fold site of C, with 3 Si at 2.21 to 2.46 Å and 1 Mg at 2.31 Å. One Mg lies 0.35 Å from a 4-fold site of Si, with 3 C at 2.02 Å and 1 Cl at 2.31 Å. Those two atoms are 2.30 Å apart.", "point_group": "C1", "atoms_Å": {"Mg#1": "0.000 0.000 0.000", "C#2": "0.289 -1.822 -0.811", "C#3": "-1.434 1.168 -0.806", "C#4": "0.295 0.180 1.994", "Cl#5": "1.891 1.087 -0.746", "Si#6": "3.854 -0.119 0.114"}, "largest_force_left_eV/Å": 0.006}, "electrons_in_r²SCAN": {"net_spin_μB": 1, "moments_in_the_atoms'_spheres_μB": {"Si#6": 0.14}, "least_gap_within_one_spin_at_the_k_point_eV": 1.06, "energies_of_other_net_spins_above_it_unrelaxed_eV": {"3 μB": 2.63}}, "top_of_the_host's_phonon_bands_in_r²SCAN": "956 cm⁻¹, from the force constants of a perfect cell of 160 sites. Those lack the long-range field of the longest longitudinal optical waves, which may lie higher, or in a gap. Without that field a gap among the optical bands can also close, and a mode in it then isn't listed.", "local_modes": [{"r²SCAN_wavenumber_cm⁻¹": 970, "degeneracy": 1, "lies": "1% above the host's phonon bands, but so near them that the longest longitudinal optical waves, which the cell lacks, may reach it", "motion": "It's mostly a motion of other atoms, with under a tenth of its kinetic energy on Mg#1.", "shares_of_its_kinetic_energy": {"C#3": 0.24, "C#2": 0.23}, "moves_for_a_longest_of_1": {"C#2": "0.80 -0.29 0.49", "C#3": "0.20 0.88 0.43", "C#4": "0.12 -0.02 0.01", "Si#6": "0.08 0.11 -0.05"}, "changes_of_bonds_with_those_moves": {"Mg#1–C#2": 0.17, "Mg#1–C#3": 0.2}, "by_method_cm⁻¹": {"r²SCAN": 970, "HSE06": 977, "RPBE": 959}, "methods'_range_as_%_of_their_mean": 1.8}], "light_atoms_in_r²SCAN": [{"atom": "Mg#1", "neighbours_Å": {"C#2": 2.015, "C#3": 2.018, "C#4": 2.024, "Cl#5": 2.305}, "principal_axes": [{"axis": "-0.43 0.89 0.17", "force_constant_eV/Å²": 18.2, "own_wavenumber_cm⁻¹": 454, "quartiles_cm⁻¹": [260, 350, 520]}, {"axis": "-0.43 -0.03 -0.90", "force_constant_eV/Å²": 17.4, "own_wavenumber_cm⁻¹": 444, "quartiles_cm⁻¹": [230, 330, 520]}, {"axis": "0.80 0.46 -0.39", "force_constant_eV/Å²": 10.9, "own_wavenumber_cm⁻¹": 351, "quartiles_cm⁻¹": [170, 380, 420]}]}], "bonds_by_method_Å": {"mean from Mg#1 to C#2, C#3 and C#4": {"r²SCAN": 2.019, "HSE06": 2.021, "RPBE": 2.021}}, "host_crystal": {"primitive_cell_Å": ["3.0779 0.0000 0.0000", "-1.5390 2.6655 0.0000", "0.0000 0.0000 10.0772"], "supercell_matrices": {"96 sites": [[4, 2, 0], [-2, 2, 0], [1, 2, 1]]}}, "run_times": ["r²SCAN relaxation, force constants and local modes, in VASP, in the small cell (96 atoms): 8,739 s on 16 vCPUs (Intel Xeon).", "HSE06 relaxation and displacements, in VASP, in the small cell (96 atoms): 1,144 s on 32 vCPUs (AMD EPYC).", "PBEsol relaxation and displacements, in VASP, in the small cell (96 atoms): 1,071 s on 16 vCPUs (AMD EPYC).", "RPBE relaxation and displacements, in VASP, in the small cell (96 atoms): 606 s on 16 vCPUs (AMD EPYC).", "r²SCAN single point at another spin, in VASP, in the small cell (96 atoms): 215 s on 16 vCPUs (AMD EPYC)."]}